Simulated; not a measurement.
{"formula": "Y10Sn3As3", "space_group": "P-62m", "property": "orbital make-up of the electronic states", "method": {"name": "r²SCAN, with Löwdin's projections of the states", "program": "our DFT code", "known_error": "In our tests on 61 crystals, our DFT code and VASP agreed within 0.05 eV on a centre and 1 point on a share nine times in ten, but another choice of orbitals often changes a share by 10 to 60% of itself, and typically moves a centre by 0.1 eV, or by 0.3 for an early metal's d and 0.7 for a metal's p."}, "notes": ["Our DFT code projects the states on free atoms' orbitals, made orthogonal by Löwdin's method, and our own script averages over energy, so counts and shares are approximate.", "A shell's centre is the mean energy of the middle 80% of its filled states, over all its element's atoms, and its marks are the means around their 10% and 90% points. Its count includes its share of the bonds, so a formally empty shell has one too.", "Energies are from the Fermi level, and states are counted down to −17 eV. A shell may have gaps between its marks, so its centre is a mean and needn't be a level. Weight in a distant band can pull a mark far out, and the centre too.", "Densities of states are of both spins, and are converged to about 5%, except beside narrow peaks and in dips. Those at the Fermi level are averaged over about 0.1 eV, so beside a steep edge they take in its tail.", "The rest of the states lies in shells that aren't named, such as most elements' outer s, or in no orbital, as between the atoms. Most metals' empty p shells aren't projected on, so their neighbours' counts and shares take in part of that weight.", "The d shell of Y is wide enough to take in part of the neighbours' states, so its weight in the filled states and at the Fermi level can be too high.", "These states are calculated without spin–orbit coupling, which would split Sn 5p."], "structure": {"cell": {"a": 8.734, "c": 6.385}, "sites": [["Y", "3f", 0.2433, 0, 0], ["Y", "3g", 0.7547, 0, 0.5], ["Y", "4h", "1/3", "2/3", 0.2579], ["Sn", "3f", 0.6065, 0, 0], ["As", "3g", 0.3836, 0, 0.5]], "relaxed_in": "r²SCAN", "starting_structure": "a guess, made by putting other elements into a structure that a learned potential had relaxed, and scaling its cell"}, "values": {"filled_shells": {"Y 4d": {"electrons_per_atom": 2.1, "centre_eV": -1.97, "lower_mark_eV": null, "upper_mark_eV": -0.3}, "Sn 5s": {"electrons_per_atom": 1.3, "centre_eV": -7.82, "lower_mark_eV": -8.2, "upper_mark_eV": -6.2}, "Sn 5p": {"electrons_per_atom": 3.2, "centre_eV": -2.31, "lower_mark_eV": -4.1, "upper_mark_eV": -1.4}, "As 4s": {"electrons_per_atom": 1.5, "centre_eV": -11.32, "lower_mark_eV": -11.5, "upper_mark_eV": -10.2}, "As 4p": {"electrons_per_atom": 3.9, "centre_eV": -3.37, "lower_mark_eV": -4.4, "upper_mark_eV": -1.9}}, "states_at_the_fermi_level_per_eV_per_atom": 0.57, "mean_states_per_eV_per_atom_in_ranges_from_the_fermi_level": {"−1.5 to 0 eV": 0.43, "−0.3 to 0 eV": 0.5, "0 to 0.3 eV": 0.83, "0 to 1.5 eV": 0.81}, "shares_at_the_fermi_level_percent": {"Y 4d": 90, "Sn 5p": 3, "As 4p": 2, "the rest": 6}, "states_at_the_fermi_level_per_eV_per_atom_of_its_element": {"Y 4d": 0.81, "Sn 5s": 0.005, "Sn 5p": 0.082, "As 4s": 0.004, "As 4p": 0.052}}, "ground_state": {"method": "r²SCAN", "program": "our DFT code", "energy_above_hull_meV_per_atom": 86, "magnetic_order": "none"}, "notes_on_the_results": {"notes": ["Part of Y 4d lies far down, among the s bands, which pull its lower mark down to −6.1 eV, so that isn't given as a value.", "Within 1.5 eV of the Fermi level the density of states, per eV and atom and averaged over about 0.1 eV, is highest (1.11) at +1.05 eV. Within 1.5 eV of the Fermi level it is lowest (0.061) at −1.15 eV."]}, "run_times": {"this_property": ["Our DFT code, r²SCAN single point with density of states (16 atoms, 150 k-points, 891-point k-mesh for the density of states): 40 s on 16 vCPUs (AMD EPYC)."]}}